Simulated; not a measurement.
{"subject": "Segregation of Al to the Σ3 (111)[1-10] symmetric tilt boundary of W (bcc)", "series": ["Guests at the Σ3 (111)[1-10] symmetric tilt boundary of W (bcc), in which the guest changes", "Al at the grain boundaries of W (bcc), in which the boundary changes", "Al at the Σ3 (111)[1-10] symmetric tilt boundary of bcc metals, in which the host changes"], "method": "Plane-wave PAW r²SCAN, at a cutoff of 330 eV, with no spin–orbit coupling, zero-point energy or entropy. The periodic cell has 120 sites and one guest for every 0.70 nm² of the boundary, 9.0 Å from its images. Its size is fixed, and its second boundary, whose atoms are held, is 14.1 Å away. The learned potential PET-MAD proposed forms at the boundary from 16 starts. r²SCAN relaxed 6 of those forms, mostly the likeliest to be lowest. The perfect crystal, in a cell of 128 sites, was searched likewise. The starts had the guest both on sites and in holes, and an atom that it replaces goes to the perfect crystal. A guest beside a vacancy wasn't tried, and a large one may lie lower there. Relaxations ran to 0.015 eV/Å, looser than the program's default, on 6 k-points with a Gaussian smearing of 0.25 eV. Each energy is a single point on 30 k-points, at a smearing of 0.15 eV, with a search for lower electronic states, extrapolated to no smearing. In those the program solves a few k-points and interpolates to the rest, which isn't its default, and the search's trials take a coarser mesh. The other cells' meshes are about as dense. The other methods are such single points on r²SCAN's lowest structures, scaled to their own volume of W: PBEsol (330 eV, lengths × 0.9952) and RPBE (330 eV, lengths × 1.0091). Neighbours are an element's atoms up to 1.25 times as far as its nearest. A segregation energy is a form's energy less that of the guest's lowest form in the perfect crystal, so a negative one means that the boundary binds it. Whether the guest would dissolve or precipitate isn't tested.", "known_errors": "In our tests on 14 cases in metals, twice the area moved the lowest segregation energy by 0.04 eV on average (6% of the mean size, and at most 0.20 eV), and the change in the work of separation by 0.05 eV on average (5% of the mean size, and at most 0.39 eV). Harder searches on other potentials found a form over 0.05 eV lower, in the bulk or at the boundary, in none of 40 random cases, and on the faces in 1 of 40.", "lab_check": "This sort missed its lab check, of segregation energies in metals. Differences between guests' enthalpies in one metal were off by 0.43 eV, or 139% of their measured size. The median of three of our higher-energy boundaries stood for a polycrystal. Ours is the lowest site's energy at 0 K, while a measurement is made hot, and averages over many sites.", "clean_boundary": {"method": "r²SCAN", "crystal": "bcc", "sigma": 3, "disorientation_deg": 60.0, "energy_J_m2": 2.584, "excess_volume_A": 0.36, "work_of_separation_J_m2": 5.09, "roomiest_hole_radius_A": 2.16, "roomiest_hole_radius_in_the_bulk_A": 1.77, "repeat_in_coincidence_cells": 1, "found_by": "A search of 3,312 trials on interatomic potentials, ranked by the learned PET-MAD, varied the grains' slide, the boundary's number of atoms and its repeat, at the crystal's composition. r²SCAN relaxed the lowest candidates, and this is the lowest of those that ended soundly, or the simplest that ties with it. Another form lies within 3% of its energy."}, "in_the_perfect_crystal": [{"form": "in place of W", "r²SCAN": {"site_without_the_guest": {"neighbours": "14 W at a mean 2.92 Å", "Voronoi_volume_A3": 15.9}, "guest_to_neighbours_A": {"W": [2.77, 2.77, 2.77, 2.77, 2.77, 2.77, 2.77, 2.77, 3.13, 3.13, 3.13, 3.13, 3.14, 3.14]}, "guest_Voronoi_volume_A3": 16.1, "largest_move_of_the_host_A": 0.04, "guest_Bader_charge_e": 1.59}}], "at_the_boundary": [{"form": "in place of W, 1.2 Å from the plane (the tightest site)", "such_places_per_nm2": 11.5, "r²SCAN": {"site_without_the_guest": {"neighbours": "11 W at a mean 2.82 Å", "Voronoi_volume_A3": 16.0}, "guest_to_neighbours_A": {"W": [2.47, 2.54, 2.69, 2.69, 2.69, 2.94, 2.94, 2.94, 2.96, 2.96, 2.96]}, "guest_Voronoi_volume_A3": 15.7, "largest_move_of_the_host_A": 0.13, "guest_Bader_charge_e": 1.53, "segregation_energy_eV": -0.44}}, {"form": "in place of W, on the plane (the roomiest site)", "such_places_per_nm2": 5.75, "r²SCAN": {"site_without_the_guest": {"neighbours": "14 W at a mean 3.05 Å", "Voronoi_volume_A3": 19.1}, "guest_to_neighbours_A": {"W": [2.88, 2.88, 2.9, 2.9, 2.91, 2.91, 2.91, 2.91, 3.25, 3.25, 3.25, 3.25, 3.25, 3.25]}, "guest_Voronoi_volume_A3": 19.2, "largest_move_of_the_host_A": 0.04, "guest_Bader_charge_e": 1.28, "segregation_energy_eV": -0.41}}, {"form": "interstitial, on the plane", "such_places_per_nm2": 5.75, "r²SCAN": {"nearest_site_of_the_clean_cell_A": 2.0, "guest_to_neighbours_A": {"W": [2.34, 2.34, 2.66, 2.66, 2.66, 2.86, 2.86, 2.87, 2.87, 2.87, 2.87]}, "guest_Voronoi_volume_A3": 14.0, "largest_move_of_the_host_A": 0.34, "guest_Bader_charge_e": 1.68, "segregation_energy_eV": -0.32}}, {"form": "in place of W, 2.0 Å from the plane", "such_places_per_nm2": 11.5, "r²SCAN": {"site_without_the_guest": {"neighbours": "13 W at a mean 2.96 Å", "Voronoi_volume_A3": 17.4}, "guest_to_neighbours_A": {"W": [2.72, 2.72, 2.72, 2.79, 2.79, 2.79, 2.88, 3.17, 3.18, 3.18, 3.22, 3.22, 3.22]}, "guest_Voronoi_volume_A3": 17.8, "largest_move_of_the_host_A": 0.05, "guest_Bader_charge_e": 1.26, "segregation_energy_eV": -0.27}}, {"form": "in place of W, 2.9 Å from the plane", "such_places_per_nm2": 11.5, "r²SCAN": {"site_without_the_guest": {"neighbours": "14 W at a mean 2.92 Å", "Voronoi_volume_A3": 16.1}, "guest_to_neighbours_A": {"W": [2.77, 2.77, 2.77, 2.8, 2.8, 2.8, 2.8, 2.84, 2.99, 2.99, 2.99, 3.17, 3.17, 3.17]}, "guest_Voronoi_volume_A3": 16.1, "largest_move_of_the_host_A": 0.08, "guest_Bader_charge_e": 1.59, "segregation_energy_eV": 0.1}}, {"form": "near a site of W, whose atom it has pushed into a hole, 2.6 Å from the plane", "such_places_per_nm2": 11.5, "r²SCAN": {"site_without_the_guest": {"neighbours": "13 W at a mean 2.96 Å", "Voronoi_volume_A3": 17.4}, "guest_off_that_site_A": 0.64, "guest_to_neighbours_A": {"W": [2.32, 2.37, 2.65, 2.65, 2.65, 2.86, 2.86, 2.86]}, "guest_Voronoi_volume_A3": 14.2, "largest_move_of_the_host_but_for_the_pushed_atom_A": 0.26, "guest_Bader_charge_e": 1.67, "segregation_energy_eV": 0.38}}], "lowest_form": {"segregation_energy_eV": {"r²SCAN": -0.44, "PBEsol": -0.31, "RPBE": -0.33}, "agreement": "The methods agree on the sign. In r²SCAN, PBEsol and RPBE the boundary binds the guest. They span 0.13 eV, or 30% of the largest."}, "cohesion": {"method": "The cell is parted at the weakest cut that was found for the clean boundary (others may be as weak) by 13 Å of vacuum, with a dipole correction, and relaxed. The change in the work of separation is the guest's energy on the faces less that in its lowest form at the boundary (Rice and Wang's measure), so a positive one strengthens it and a negative one embrittles it. This is ideal brittle parting, with no plasticity, and it matters only as far as the guest gathers there. r²SCAN relaxed 3 of the potential's forms on the faces.", "lab_check": "This sort passed its lab check, of the sign of a guest's effect on cohesion in metals. Most of those measurements are loose, and the size of the change is unchecked.", "with_the_guest_in_its_lowest_form_on_or_just_under_either_face": {"form": "added, 1.0 Å beyond the outermost plane of a face", "r²SCAN": {"guest_to_neighbours_A": {"W": [2.61, 2.78, 2.78, 2.78, 3.02, 3.02, 3.02]}, "largest_move_of_the_host_A": 0.21, "guest_Bader_charge_e": 0.77, "change_in_work_function_eV": 0.1, "segregation_energy_eV": -1.43}, "change_in_work_of_separation_eV_per_guest": {"r²SCAN": -0.99, "PBEsol": -1.08, "RPBE": -0.91}, "at_this_coverage": {"r²SCAN": {"J_m2": -0.23, "percent_of_the_clean_work": -4.5}}, "agreement": "The methods agree on the sign. In r²SCAN, PBEsol and RPBE it lowers the work of separation of the boundary. They span 0.17 eV, or 16% of the largest.", "on_another_form": "In PBEsol the change is that of another of r²SCAN's forms there, which lies lower in that method."}, "with_the_guest_left_where_that_cut_finds_it": {"form": "in place of W, in the outermost plane of a face", "r²SCAN": {"site_without_the_guest": {"neighbours": "7 W at a mean 2.78 Å"}, "guest_to_neighbours_A": {"W": [2.65, 2.76, 2.76, 2.76, 2.99, 2.99, 2.99]}, "largest_move_of_the_host_A": 0.09, "guest_Bader_charge_e": 0.84, "change_in_work_function_eV": 0.04, "segregation_energy_eV": -1.42}, "change_in_work_of_separation_eV_per_guest": {"r²SCAN": -0.98, "PBEsol": -1.08, "RPBE": -0.94}, "at_this_coverage": {"r²SCAN": {"J_m2": -0.23, "percent_of_the_clean_work": -4.4}}, "agreement": "The methods agree on the sign. In r²SCAN, PBEsol and RPBE it lowers the work of this parting, which isn't the easiest. They span 0.14 eV, or 13% of the largest."}}, "structure": {"about": "The lowest form at the boundary, relaxed in r²SCAN, in Å, from the guest outwards. The boundary is normal to z.", "cell": [[8.963, 0.0, 0.0], [4.482, 7.762, 0.0], [0.0, 0.0, 28.16]], "atoms": "Al 0.00 0.00 0.00; W 0.00 0.00 2.47; W 0.00 0.00 -2.54; W 2.26 1.30 -0.63; W -2.27 1.30 -0.63; W 0.00 -2.62 -0.63; W 2.24 -1.29 1.39; W 0.00 2.58 1.40; W -2.24 -1.29 1.39; W 0.00 2.55 -1.50; W 2.21 -1.28 -1.50; W -2.21 -1.28 -1.50; W 2.23 1.29 3.33; W 0.00 -2.58 3.33; W -2.24 1.29 3.33; W 2.24 1.30 -3.38; W 0.00 -2.59 -3.38; W -2.25 1.30 -3.38; W 2.26 3.87 0.13; W 4.48 0.01 0.13; W 2.23 -1.29 4.25; W 0.00 2.58 4.25; W -2.24 -1.29 4.25; W 2.24 -1.29 -4.29; W 0.00 2.59 -4.29; W -2.24 -1.29 -4.29; W -4.48 -0.02 -2.49; W -2.25 -3.87 -2.49; W 0.00 0.00 5.18; W -2.25 -3.88 2.60; W -4.49 -0.01 2.60; W -4.48 -2.59 -0.59; W 0.00 0.00 -5.23; W 4.48 2.58 1.36; W 4.48 2.59 -1.55; W -4.48 -2.59 -3.35; W -4.48 -2.59 3.36; W 2.23 1.29 6.10; W 0.00 -2.58 6.10; W -2.24 1.29 6.10; W 0.00 -2.59 -6.12; W 2.24 1.30 -6.12; W -2.24 1.30 -6.12; W 4.48 2.59 4.26; W 4.48 2.59 -4.28; W 4.48 0.00 5.21; W 2.24 3.88 5.21; W -2.25 -3.88 -5.22; W -4.48 0.00 -5.22; W 2.23 -1.29 7.00; W 0.00 2.59 7.00; W -2.24 -1.29 7.00; W 0.00 2.58 -7.05; W 2.24 -1.29 -7.06; W -2.24 -1.29 -7.06; W 6.71 3.87 0.13; W 0.00 0.00 7.94; W 0.00 0.00 -7.97; W -4.48 -2.59 6.10; W -4.48 -2.59 -6.12; W -6.71 -3.87 -2.49; W -6.72 -3.88 2.60; W 4.48 2.59 7.01; W 4.48 2.59 -7.05; W 4.48 0.00 7.94; W 2.24 -3.88 7.94; W -2.24 -3.88 7.94; W 4.48 0.00 -7.96; W 2.24 -3.88 -7.96; W -2.24 -3.88 -7.96; W 2.24 1.29 8.84; W 0.00 -2.59 8.84; W -2.24 1.29 8.84; W 0.00 -2.59 -8.86; W 2.24 1.30 -8.86; W -2.24 1.30 -8.86; W 6.72 3.88 5.21; W -6.72 -3.88 -5.22; W 2.24 -1.29 9.78; W 0.00 2.59 9.78; W -2.24 -1.29 9.78; W 2.24 -1.29 -9.82; W -2.24 -1.29 -9.82; W 0.00 2.59 -9.81; W -4.48 -2.59 8.85; W -4.48 -2.59 -8.85; W 0.00 0.00 10.68; W 0.00 0.00 -10.72; W 4.48 2.59 9.78; W 4.48 2.59 -9.81; W 4.48 0.00 10.69; W 2.24 -3.88 10.69; W -2.24 -3.88 10.69; W 2.24 -3.88 -10.72; W 4.48 0.00 -10.72; W -2.24 -3.88 -10.72; W 0.00 -2.58 -11.48; W 2.24 1.30 -11.48; W -2.24 1.30 -11.48; W 0.00 -2.59 11.58; W 2.24 1.30 11.58; W -2.24 1.30 11.58; W -4.48 -2.58 -11.48; W -4.48 -2.59 11.58; W 2.24 -1.29 12.54; W -2.24 -1.29 12.54; W 0.00 2.59 12.54; W 2.24 -1.29 -12.72; W -2.24 -1.29 -12.72; W 0.00 2.59 -12.72; W 0.00 0.00 13.44; W 4.48 2.59 12.54; W 4.48 2.59 -12.72; W 2.24 -3.88 13.44; W 4.48 0.00 13.44; W -2.24 -3.88 13.44; W 0.00 -2.58 -13.96; W 2.24 1.30 -13.96; W -2.24 1.30 -13.96; W -4.48 -2.58 -13.96"}, "run_times": ["relaxations with the learned potential PET-MAD, which propose the guest's sites, 3 runs (120 to 128 atoms): 66 to 97 s each on 16 vCPUs (AMD EPYC, Intel Xeon).", "r²SCAN relaxation, 17 runs (120 to 129 atoms): 111 to 795 s each on 8 vCPUs (AMD EPYC, AMD EPYC 9755, Intel Xeon).", "r²SCAN single point, with a search for lower electronic states, in the DFT code, 2 runs (120 to 128 atoms): 31 to 37 s each on one H200.", "r²SCAN single point, with a search for lower electronic states, in the DFT code, 9 runs (120 to 128 atoms): 433 to 1,023 s each on 16 vCPUs (AMD EPYC, AMD EPYC 9755, Intel Xeon).", "PBEsol stresses of the perfect crystal, for its lattice, in the DFT code (1 atoms): 4 s on 16 vCPUs (AMD EPYC).", "PBEsol single point, with a search for lower electronic states, in the DFT code, 5 runs (120 to 128 atoms): 134 to 725 s each on 16 vCPUs (AMD EPYC, AMD EPYC 9755, Intel Xeon).", "PBEsol single point, with a search for lower electronic states, in the DFT code (128 atoms): 14 s on one H200.", "RPBE stresses of the perfect crystal, for its lattice, in the DFT code (1 atoms): 5 s on 16 vCPUs (AMD EPYC).", "RPBE single point, with a search for lower electronic states, in the DFT code, 5 runs (120 to 128 atoms): 306 to 769 s each on 16 vCPUs (AMD EPYC, AMD EPYC 9755, Intel Xeon Platinum 8124M).", "RPBE single point, with a search for lower electronic states, in the DFT code, 2 runs (120 to 128 atoms): 12 to 26 s each on one H200.", "PBEsol single point, with a search for lower electronic states, in the DFT code (120 atoms): 28 s on one H100.", "r²SCAN single point, with a search for lower electronic states, in the DFT code (120 atoms): 54 s on one H100."]}